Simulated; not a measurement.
{"film": "amorphous In–W oxide (In:W = 14:1)", "defect": "an oxygen vacancy", "series": "Oxygen vacancies in amorphous In–W oxide (In:W = 14:1), from site to site", "method": "Plane-wave PAW DFT in our DFT code, at the one k-point (¼, ¼, ¼) and at the film's own fixed lattice. r²SCAN found the structures, with the middle of a smooth cutoff at 330 eV in the searches and then at 540 eV. HSE06, DD-PBE0 and HISS are single points at those structures, at 510 eV. DD-PBE0 has 1/ε∞ = 0.24 of exact exchange, by the film's calculated ε∞, and HISS is a double range-separated hybrid. An even number of electrons was relaxed without spin, and then tested for a lower magnetic state in r²SCAN, but in the hybrids' single points only at saddles with a narrow gap, and where W has about a fifth or more of r²SCAN's highest filled level. \"HSE06, relaxed\" is no single point, but has each structure converged again in HSE06. At each charge DFT relaxed starting structures about the site, and for a full shell that stayed there a learned potential proposed more. The lowest form at the site was taken, which needn't be the lowest in the cell. Where hops were searched, it then settled, step by step, into any lower minimum that it reaches with its electrons kept, either over less than 0.2 eV or, if that minimum is no hop away, by a way no higher than its lowest hop. Values are for the settled form unless they say otherwise. No search was made for single electrons on one or two W ions, which r²SCAN may not hold. A vacancy lies at that O site of the perfect film which is left over when all O are matched to those by the least movement, so it can move while trapped electrons stay on some of the same metals. An ionised one often settles at another site, and its main level then includes that move. Annealing, which wasn't done, would let an ionised one find lower sites and the glass close up further about it, and so raise its levels. Where no other start held two electrons, some moved metals or an O by 1 to 3 Å to make room for them, and how fast such a form arises is unknown. A hop moves an O or H by over 1.5 Å to another site, or changes what an H is bonded to. It keeps any trapped electrons at every minimum and saddle on its way, and in r²SCAN has a barrier back of at least 0.15 eV. Its barrier is r²SCAN's highest saddle over the start, with no zero-point energy or correction for images. Where it has several, those within 0.1 eV of that one were tested too, and some lower ones, as where its prefactor is large. Its rate adds the waiting time over any of them that lengthens the wait by a quarter or more in some method. An untested one may still be the slowest. A rate is along that one way, and counts no time in any minimum but the start. A hop's end may fall further. A single hop may be undone, so these aren't the activation energies of diffusion. Climbing-image nudged elastic bands (NEBs) ran towards the likeliest neighbouring minima. A saddle was sought at each hump, and any that converged was relaxed down both sides, until saddles, or NEBs with no hump, joined the two ends, or a few rounds had run. The lowest hops found are given, with each sort of end in turn. Rates are from harmonic transition-state theory with quantum modes and no thermal expansion, times Skodje and Truhlar's tunnelling factor for a parabolic barrier. A prefactor is one saddle's rate divided by exp(−barrier/kT), so it includes the zero-point energy, which the barrier leaves out. Every method's rate has r²SCAN's prefactor, in which any other mode within 15 cm⁻¹ of zero counts as 15. The modes are the whole cell's, at the lower cutoff. Structures and charges are r²SCAN's. A metal counts as bonded to O and to H within 2.65 and 2.45 Å for In and 2.55 and 2.25 Å for W. A bond to O is broken or made if it passes that by 0.15 Å on both sides. Coordinates are in Å from the O, the vacant site, the H or the middle of two H.", "film's_making": "The film is modelled by 6 cubic and periodic cells of 156 atoms, with no surface and no hydrogen of their own. They're fully oxidised (In at +3, W at +6), so no cation dopes them, and they have no carriers. A learned potential cooled each from a melt, at 30 K/ps from 1,900 to 700 K, at no pressure. Its cations began mixed at random, and cells so small can't show whether they would separate. 1 more of this film's cells was dropped for beginning to crystallise. r²SCAN relaxed the cells to zero pressure, though a cube keeps a shear stress, mostly of 1 to 2 GPa, and aged them: it put a vacancy (neutral, and +2) or a proton at each O, or a hydride beside each metal atom, relaxed, undid that and relaxed again, and kept forms that were over 0.04 eV lower with no O–O or metal–metal bond. A wider search can still find lower ones. A sputtered or ALD film isn't made so, and its structure may differ.", "known_errors": "A random sample of defects was repeated, across some tens of amorphous oxides of In or Sn with various other cations. At the same structures, 55 r²SCAN barriers differed in VASP by 0.04 eV (root mean square; 5% of their mean). Against the RPA at the same structures, 227 barriers differed by 14% of their mean in r²SCAN, 8% in HSE06, 7% in DD-PBE0 and 18% in HISS (root mean squares). On average r²SCAN's were 7% lower, and HISS's 7% higher. The following tests are of the same methods in amorphous In–Ga–Zn oxides, and not in this film. At 34 sites r²SCAN's search was repeated with twice the effort and another seed. Of their 50 lowest barriers, 37 stayed within 0.05 eV. The rest moved by a median of 24%, and three several-fold, mostly as the defect began in another form. At the full cutoff and with opposite finite differences, 12 hops' r²SCAN prefactors moved by 0.08 of a decade (root mean square; 20%), but the harmonic approximation itself wasn't tested. Converged again in cells eight times as large, in r²SCAN at the lower cutoff, 61 barriers moved by 0.10 eV (root mean square; 12% of their mean), and most where the defect rearranges the film widely. Nine more had saddles whose filled level lay over r²SCAN's conduction edge or within 0.3 eV of it, and at least four of those ionised. Even with their electrons kept at the defect, the nine fell by 25% on average (17% in HSE06 at those structures), and two by over 75%. ", "lab_check": "Nothing that this method gives for defects in this film has been checked against measurements. Against six measured amorphous oxides with Sn or Mg, HSE06's gaps were on average 31% too narrow, and HISS's and DD-PBE0's 12 and 15% off (root mean squares). What follows is of the same method in oxides of In, Ga and Zn alone. We found no measured barrier or rate that is known to be this defect's, so these values are unchecked. Models of films' anneals and transistors' drift that were built on like calculations have missed their tests against measurements.", "cell": {"atoms": "In56 W4 O96", "side_Å": 12.7, "film's_density_g/cm³": 7.04}, "site": "cell 4, site 154 (In2W), an O that was chosen at random, apart from its cell's others", "charges": [{"charge": "+2", "start": {"vacant_O_site_in_the_perfect_film,_which_isn't_the_chosen_one": {"its_metals_(and_how_many_O_each_has)": "W at 1.79 Å (6 O), In at 2.29 Å (6 O)", "Bader_charge_e": -1.12, "electron's_potential_energy_over_the_mean_at_O_eV": -0.39}}, "search": "13 relaxations at neighbouring places, 29 NEBs and 37 saddles", "hops": [{"hop": "the vacancy moves", "saddles_on_the_way": 4, "at_the_highest": "a rearrangement on the way", "film's_change": {"furthest_move": "O by 2.07 Å", "move_over_0.5_Å": "7 O and 3 In", "bonds_broken": "7 In–O", "bonds_made": "6 In–O and 1 W–O"}, "saddle": {"its_unstable_mode_moves_most": "In", "moving_O's_metals": "In at 2.10 Å (4 O), In at 2.13 Å (5 O), In at 2.19 Å (5 O)", "atoms_within_3.5_Å_of_the_moving_O_xyz": "O 0.00 0.00 0.00; In 0.49 -0.18 -2.03; In 1.84 -0.05 1.06; In -1.52 1.50 0.49; In -0.74 -2.61 0.46; O 0.90 -2.34 1.57; O 1.40 -2.02 -1.86; O -1.91 -2.17 -1.08; O -0.31 2.56 1.77; O -3.04 0.12 0.92; O 1.12 0.42 2.98; O -1.44 2.54 -1.40; O 2.60 1.82 0.80; O 1.53 1.52 -2.59", "imaginary_wavenumber_cm⁻¹": 65}, "end": {"metals_about_the_emptied_site": "In3"}, "end_over_the_start_eV": {"r²SCAN": 0.29, "HSE06": 0.28, "DD-PBE0": 0.28, "HISS": 0.16, "HSE06, relaxed": 0.3}, "barrier_eV": {"r²SCAN": 0.52, "HSE06": 0.56, "DD-PBE0": 0.56, "HISS": 0.5, "HSE06, relaxed": 0.56}, "barrier's_range_across_methods": {"eV": 0.06, "percent_of_their_mean": 11}, "zero-point_change_eV": 0.0, "other_saddles_that_slow_it": [{"over_r²SCAN's_highest_eV": {"r²SCAN": -0.01, "HSE06": -0.04, "DD-PBE0": -0.04, "HISS": -0.01}, "imaginary_wavenumber_cm⁻¹": 66, "zero-point_change_eV": 0.02, "prefactor_THz": {"100 °C": 0.34, "250 °C": 0.37, "400 °C": 0.39}}, {"over_r²SCAN's_highest_eV": {"r²SCAN": -0.05, "HSE06": -0.07, "DD-PBE0": -0.07, "HISS": -0.09}, "imaginary_wavenumber_cm⁻¹": 58, "zero-point_change_eV": 0.0, "prefactor_THz": {"100 °C": 2.4, "250 °C": 2.3, "400 °C": 2.3}}], "rates": {"100 °C": {"prefactor_THz": 2.2, "log10_of_the_rate_per_second": {"r²SCAN": 4.6, "HSE06": 4.3, "DD-PBE0": 4.3, "HISS": 4.8, "HSE06, relaxed": 4.3}, "range_in_decades": 0.6}, "250 °C": {"prefactor_THz": 2.1, "log10_of_the_rate_per_second": {"r²SCAN": 6.6, "HSE06": 6.4, "DD-PBE0": 6.4, "HISS": 6.8, "HSE06, relaxed": 6.4}, "range_in_decades": 0.4}, "400 °C": {"prefactor_THz": 2.1, "log10_of_the_rate_per_second": {"r²SCAN": 7.7, "HSE06": 7.5, "DD-PBE0": 7.5, "HISS": 7.8, "HSE06, relaxed": 7.5}, "range_in_decades": 0.3}}, "notes": ["Its rates count the other saddles given too, while the barrier and the prefactor beside them are those of r²SCAN's highest alone. A height over it is from single points at both saddles, as the search left them, with spin tested only at a narrow gap. Relaxed HSE06 takes HSE06's."]}, {"hop": "the vacancy moves", "saddles_on_the_way": 2, "film's_change": {"furthest_move": "O by 1.97 Å", "move_over_0.5_Å": "7 O, 2 In and 1 W", "bonds_broken": "9 In–O", "bonds_made": "7 In–O"}, "saddle": {"its_unstable_mode_moves_most": "O", "moving_O's_metals": "W at 1.80 Å (5 O), In at 2.16 Å (6 O)", "atoms_within_3.5_Å_of_the_moving_O_xyz": "O 0.00 0.00 0.00; W 1.53 0.26 -0.91; In 0.33 0.09 2.13; O 2.20 0.50 1.25; O 0.91 -0.16 -2.56; O -2.51 -1.14 -0.43; O -1.79 0.00 2.18; O 1.92 1.97 -0.96; O 1.32 -2.28 1.63; O 2.97 -0.84 -0.80; In -1.51 -2.84 -0.11; In -3.13 0.56 0.65; O -0.07 2.10 2.56; In -0.02 3.33 0.28", "imaginary_wavenumber_cm⁻¹": 97}, "end": {"metals_about_the_emptied_site": "In2W"}, "end_over_the_start_eV": {"r²SCAN": 0.36, "HSE06": 0.36, "DD-PBE0": 0.36, "HISS": 0.4, "HSE06, relaxed": 0.38}, "barrier_eV": {"r²SCAN": 0.81, "HSE06": 0.75, "DD-PBE0": 0.76, "HISS": 0.74, "HSE06, relaxed": 0.79}, "barrier's_range_across_methods": {"eV": 0.07, "percent_of_their_mean": 9}, "zero-point_change_eV": 0.03, "rates": {"100 °C": {"prefactor_THz": 0.39, "log10_of_the_rate_per_second": {"r²SCAN": 0.7, "HSE06": 1.5, "DD-PBE0": 1.4, "HISS": 1.7, "HSE06, relaxed": 0.9}, "range_in_decades": 1.0}, "250 °C": {"prefactor_THz": 0.46, "log10_of_the_rate_per_second": {"r²SCAN": 3.9, "HSE06": 4.5, "DD-PBE0": 4.4, "HISS": 4.6, "HSE06, relaxed": 4.1}, "range_in_decades": 0.7}, "400 °C": {"prefactor_THz": 0.49, "log10_of_the_rate_per_second": {"r²SCAN": 5.6, "HSE06": 6.1, "DD-PBE0": 6.0, "HISS": 6.2, "HSE06, relaxed": 5.8}, "range_in_decades": 0.5}}}, {"hop": "the vacancy moves", "saddles_on_the_way": 1, "film's_change": {"furthest_move": "O by 1.75 Å", "move_over_0.5_Å": "4 O and 4 In", "bonds_broken": "7 In–O", "bonds_made": "5 In–O and 1 W–O"}, "saddle": {"its_unstable_mode_moves_most": "O", "moving_O's_metals": "W at 1.97 Å (6 O), In at 2.22 Å (5 O), In at 2.46 Å (6 O)", "atoms_within_3.5_Å_of_the_moving_O_xyz": "O 0.00 0.00 0.00; W -1.25 -1.15 0.99; In 1.33 1.75 0.35; In -0.76 -0.68 -2.24; O 0.18 -2.29 1.28; O -1.94 -1.83 -0.51; O -2.38 0.28 1.41; O -2.05 0.85 -1.84; In 2.38 -1.39 -0.88; O 2.89 0.36 0.13; O 0.53 -2.47 -1.64; O -0.16 3.17 0.39; O -0.56 -0.75 3.17; O 1.78 1.55 2.41; In -1.42 2.81 -1.29", "imaginary_wavenumber_cm⁻¹": 76}, "end": {"metals_about_the_emptied_site": "In4"}, "end_over_the_start_eV": {"r²SCAN": 0.95, "HSE06": 0.8, "DD-PBE0": 0.82, "HISS": 0.54, "HSE06, relaxed": 0.82}, "barrier_eV": {"r²SCAN": 1.15, "HSE06": 1.14, "DD-PBE0": 1.15, "HISS": 1.03, "HSE06, relaxed": 1.18}, "barrier's_range_across_methods": {"eV": 0.15, "percent_of_their_mean": 13}, "zero-point_change_eV": -0.02, "rates": {"100 °C": {"prefactor_THz": 12.0, "log10_of_the_rate_per_second": {"r²SCAN": -2.4, "HSE06": -2.3, "DD-PBE0": -2.4, "HISS": -0.8, "HSE06, relaxed": -2.8}, "range_in_decades": 2.0}, "250 °C": {"prefactor_THz": 11.0, "log10_of_the_rate_per_second": {"r²SCAN": 2.0, "HSE06": 2.0, "DD-PBE0": 2.0, "HISS": 3.1, "HSE06, relaxed": 1.7}, "range_in_decades": 1.4}, "400 °C": {"prefactor_THz": 10.0, "log10_of_the_rate_per_second": {"r²SCAN": 4.4, "HSE06": 4.5, "DD-PBE0": 4.4, "HISS": 5.3, "HSE06, relaxed": 4.2}, "range_in_decades": 1.1}}}], "notes": ["The search also has a saddle that r²SCAN converged from a structure to which HSE06 had carried a higher one."]}, {"charge": "0", "start": {"vacant_O_site_in_the_perfect_film": {"its_metals_(and_how_many_O_each_has)": "W at 1.85 Å (6 O), In at 2.15 Å (6 O), In at 2.25 Å (6 O)", "Bader_charge_e": -1.19, "electron's_potential_energy_over_the_mean_at_O_eV": -0.31}, "trapped_electrons": {"of_the_highest_filled_level": "In with 5 O has 22% (and gains 0.70 e), In with 5 O has 6% (and gains 0.18 e)", "closest_of_those_metals": "In–In at 3.02 Å, against 3.12 in the perfect film"}}, "search": "13 relaxations at neighbouring places, 10 NEBs and 9 saddles", "ionising": "It can give electrons to the conduction band. In r²SCAN the lowest such way found has its top 0.00 eV over the start. That is only an upper bound, and has no rate, since the band lies well over its true edge at this k-point.", "hops": "None with a converged saddle and its electrons trapped all the way was found within about 3.5 eV, which doesn't show that there is none.", "notes": ["The search went on past any minimum in which its electrons stayed on the same two metals, or in the same lone pair of a Sn, Sb or Ge, and counted that as its own site."]}], "note_on_the_runs": "A run of rough relaxations has up to four, with the time of all and the steps of the longest.", "run_times": ["rough r²SCAN relaxations of a search, in our DFT code, 8 runs (155 atoms): 135 to 1,257 s each on 4 vCPUs (AMD EPYC, Intel Xeon).", "rough r²SCAN bands, with their saddles and descents, in our DFT code, 39 runs (155 atoms): 187 to 7,547 s each on 4 vCPUs (AMD EPYC, Intel Xeon).", "r²SCAN saddle search and single point, in our DFT code, 4 runs (155 atoms): 308 to 425 s each on 8 vCPUs (AMD EPYC, Intel Xeon).", "HSE06 saddle search and single point, in our DFT code, 4 runs (155 atoms): 28 to 73 s each on one H100.", "a rough r²SCAN saddle and its descents, in our DFT code (155 atoms): 540 s on 4 vCPUs (AMD EPYC).", "single points in HSE06, DD-PBE0, HISS, with the search for lower states, in our DFT code, 6 runs (155 atoms): 40 to 70 s each on one H100.", "r²SCAN relaxation and single point, in our DFT code, 4 runs (155 atoms): 267 to 539 s each on 8 vCPUs (AMD EPYC, AMD EPYC 9755, Intel Xeon).", "HSE06 relaxation and single point, in our DFT code, 3 runs (155 atoms): 23 to 29 s each on one H100.", "the whole cell's rough r²SCAN force constants, by finite differences, in our DFT code, 6 runs (155 atoms): 147 to 203 s each on one H100.", "single points in r²SCAN, HSE06, DD-PBE0, HISS, with the search for lower states, in our DFT code, 3 runs (155 atoms): 48 to 60 s each on one H100."]}